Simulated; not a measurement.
{"material": "P6₃mc ZnO(11-20) on Fm-3m LiBr(100)", "family": "junctions of semiconductors and insulators", "design": {"substrate": "LiBr", "film": "ZnO", "fit": 1}, "method": "One abrupt interface between two stoichiometric slabs in vacuum, at 0 K, with the film strained to the substrate. Indices are on the axes of each space group's standard setting. Each crystal was relaxed beforehand in r²SCAN+rVV10 in VASP. The learned potential PET-MAD ranked its faces and endings, and with D3 chose the arrangement, and but for magnetic metals and some other magnets set the film's thinning and inner displacements and each slab's far face, which DFT holds as they are. r²SCAN+rVV10 in our DFT code (PAW, 480 eV, dipole correction) relaxed up to 6 Å on each side of the interface, and the same atoms of each slab alone, for up to three pairs of endings. The values are those of the pair with the highest work of separation less the cost of its two cuts, which is the potential's less what the bare slabs gain in DFT. Band edges are those of the unstrained bulk crystals in HSE06, plus any spin–orbit shift from r²SCAN in VASP, lined up by the atoms' potentials in each slab's middle, and followed to the interface along any field there.", "check_against_measurements": {"summary": "The valence offsets were compared with published measurements on 103 pairs, whatever face was measured, and the conduction offsets on 40, many of them derived from measured gaps. They were 0.91 and 0.93 eV off (root mean square). Half of the valence offsets were within 0.38 eV, but 19 missed by over 1 eV, and the worst by 3.9 eV. Sorted afterwards, those with a face that is said to be made neutral by a partly filled plane, or with a warning of a field, did no better than predicting no change, and those with a gap of over 6 eV were about 1.2 eV off. The work and the dipole are unchecked. About a fifth of the library was added after this comparison: most of its magnets, ordered alloys and semimetals, every crystal of over 24 atoms, and those with Pr, Nd or a noble gas.", "properties": {"valence offset": {"bar": "missed, with a mean error in a change of 0.92 eV, against a bar of 0.35 and 1.76 for predicting no change", "least_change_taken_as_resolved": "0.95 eV"}, "conduction offset": {"bar": "missed, with a mean error in a change of 0.70 eV, against a bar of 0.35 and 1.42 for predicting no change", "least_change_taken_as_resolved": "0.95 eV"}}}, "known_limit": "Our DFT code often warns that a k-mesh, which is shifted off Γ, lacks the crystal's symmetry. For 107 bulk crystals with that warning, the HSE06 gaps were within 0.1 eV of VASP's. Its effect on the slabs is untested.", "warnings": ["Nothing tests how far the two crystals would react in time, or whether this interface could be grown. Other faces, endings or oxygen contents can give very different values."], "substrate": {"formula": "LiBr", "space_group": "Fm-3m", "lattice_lengths_A": [5.442, 5.442, 5.442], "face": "(100)", "cells_in_the_ending": 1, "outer_planes_before_relaxing": "LiBr, LiBr at 2.7 Å", "on_the_relaxed_bare_face": "each element's outermost atom lies at a depth of 0.0 Å for Br and 0.2 Å for Li", "hse06_gap_eV": 6.13, "r2scan_rvv10_gap_without_spin_orbit_coupling_eV": 5.91, "spin_orbit_coupling_included": true, "bare_ionisation_energy_eV": 7.17, "bare_electron_affinity_eV": 1.03}, "film": {"formula": "ZnO", "space_group": "P6_3mc", "lattice_lengths_A": [3.232, 3.232, 5.202], "face": "(11-20)", "cells_in_the_ending": 1, "outer_planes_before_relaxing": "Zn₂O₂, Zn₂O₂ at 1.6 Å", "on_the_relaxed_bare_face": "each element's outermost atom lies at a depth of 0.0 Å for O and 0.2 Å for Zn", "note": "The lattice lengths are the unstrained crystal's, and the bare levels the strained film's.", "hse06_gap_eV": 2.52, "r2scan_rvv10_gap_without_spin_orbit_coupling_eV": 1.19, "spin_orbit_coupling_included": true, "bare_ionisation_energy_eV": 7.17, "bare_electron_affinity_eV": 4.65}, "fit": "1 cell of ZnO(11-20) on 2 of LiBr(100), with [1-100] along [001], in 29.6 Å² and 84 atoms; the film is strained by +4.6% and −2.8% in the plane and −0.7% along its normal", "values": {"valence_offset_eV": 0.06, "conduction_offset_eV": -3.56, "work_of_separation_J_per_m2": 1.22, "shortest_distance_across_A": 1.9, "interface_dipole_eV": 0.06, "alignment": "between types I and II, as the two valence edges are nearly level"}, "standard_errors": {}, "definitions": {"valence_offset_eV": "The film's valence edge less the substrate's.", "conduction_offset_eV": "The film's conduction edge less the substrate's.", "work_of_separation_J_per_m2": "The energy to part the interface into two relaxed slabs, with the film still strained.", "shortest_distance_across_A": "The shortest distance between an atom of the substrate and one of the film.", "interface_dipole_eV": "How far joining raises the film's levels against the substrate's, from where a common vacuum level puts them."}, "search": ["the learned potential PET-MAD, with D3's dispersion, relaxed 32 placings, and has a work of separation of 1.27 J/m² for this one", "LiBr ends, before relaxing and in one cell of its face, in LiBr, LiBr at 2.7 Å", "ZnO ends, before relaxing and in one cell of its face, in Zn₂O₂, Zn₂O₂ at 1.6 Å"], "other_endings": [], "bonding": "shortest distance across 1.90 Å (O–Li, the film's atom first); contacts within 1.17 times their covalent radii and 0.7 Å of both atoms' shortest: O–Li 6.8 per nm² at 1.90 Å, Zn–Br 6.8 per nm² at 2.53 Å", "structure": {"cell_A": [[3.848, 3.848, 0.0], [-3.848, 3.848, 0.0], [0.0, 0.0, 53.76]], "symbols": "Li Br Li Br Li Br Li Br Li Br Li Br Li Br Li Br Li Br Li Br Li Br Li Br Li Br Li Br Zn Zn O O Zn Zn O O Zn Zn O O Zn Zn O O Zn Zn O O Zn Zn O O Zn Zn O O Zn Zn O O Zn Zn O O Zn Zn O O Zn Zn O O Zn Zn O O Zn Zn O O Zn Zn O O", "substrate_atoms": 28, "positions_from_the_learned_potential_A": [[0.0, 3.85, 7.46], [-1.92, 5.77, 7.22], [-1.91, 5.78, 9.94], [0.0, 3.84, 10.02], [0.0, 0.0, 12.7], [1.92, 1.92, 12.7], [-1.92, 5.77, 15.42], [0.0, 0.0, 15.42], [0.0, 0.0, 18.14], [-1.92, 5.77, 18.14], [1.91, 1.92, 20.77], [-0.01, 7.68, 20.87], [-0.02, 0.04, 23.87], [-1.95, 5.65, 23.54], [-3.85, 3.85, 7.46], [1.93, 5.77, 7.22], [-1.91, 1.93, 9.94], [0.0, 7.69, 10.02], [0.0, 3.85, 12.7], [-1.92, 1.92, 12.7], [1.92, 5.77, 15.42], [0.0, 3.85, 15.42], [0.0, 3.85, 18.14], [1.92, 5.77, 18.14], [1.91, 5.77, 20.77], [0.01, 3.85, 20.87], [-0.05, 3.85, 23.87], [-1.82, 1.93, 23.54], [-1.04, 3.89, 46.3], [-0.08, 1.01, 46.3], [-2.14, 5.37, 46.54], [-1.55, 2.11, 46.54], [1.12, 5.84, 44.99], [1.83, 2.69, 44.99], [-0.22, 7.3, 44.95], [0.36, 4.03, 44.95], [-0.78, 3.94, 43.32], [-0.13, 0.75, 43.32], [-2.16, 5.37, 43.36], [-1.56, 2.13, 43.35], [1.16, 5.87, 41.75], [1.79, 2.65, 41.75], [-0.24, 7.28, 41.75], [0.38, 4.05, 41.75], [-0.76, 3.94, 40.14], [-0.13, 0.73, 40.14], [-2.16, 5.35, 40.14], [-1.54, 2.13, 40.14], [1.16, 5.87, 38.54], [1.79, 2.65, 38.54], [-0.24, 7.28, 38.54], [0.38, 4.05, 38.54], [-0.76, 3.94, 36.93], [-0.13, 0.73, 36.93], [-2.16, 5.35, 36.93], [-1.54, 2.13, 36.93], [1.16, 5.87, 35.33], [1.79, 2.65, 35.33], [-0.24, 7.28, 35.33], [0.38, 4.05, 35.33], [-0.76, 3.94, 33.72], [-0.13, 0.73, 33.72], [-2.16, 5.35, 33.72], [-1.54, 2.13, 33.72], [1.16, 5.87, 32.12], [1.79, 2.65, 32.12], [-0.24, 7.28, 32.12], [0.38, 4.05, 32.12], [-0.77, 3.94, 30.52], [-0.13, 0.73, 30.52], [-2.16, 5.36, 30.52], [-1.54, 2.13, 30.52], [1.14, 5.86, 28.94], [1.8, 2.67, 28.94], [-0.23, 7.3, 28.91], [0.37, 4.05, 28.91], [-0.78, 3.92, 27.29], [-0.1, 0.76, 27.29], [-2.14, 5.37, 27.33], [-1.55, 2.11, 27.33], [1.03, 5.82, 25.86], [1.85, 2.8, 25.86], [-0.19, 7.31, 25.73], [0.36, 4.01, 25.73]], "relaxed_positions_A": [[0.0, 3.85, 7.46], [-1.92, 5.77, 7.22], [-1.91, 5.78, 9.94], [0.0, 3.84, 10.02], [0.0, 0.0, 12.7], [1.92, 1.92, 12.7], [-1.92, 5.77, 15.42], [0.0, 0.0, 15.42], [0.0, 0.0, 18.14], [-1.92, 5.77, 18.14], [1.91, 1.93, 20.79], [-0.01, 7.68, 20.86], [-0.02, 0.04, 23.89], [-1.96, 5.65, 23.54], [-3.85, 3.85, 7.46], [1.93, 5.77, 7.22], [-1.91, 1.93, 9.94], [0.0, 7.69, 10.02], [0.0, 3.85, 12.7], [-1.92, 1.92, 12.7], [1.92, 5.77, 15.42], [0.0, 3.85, 15.42], [0.0, 3.85, 18.14], [1.92, 5.77, 18.14], [1.91, 5.77, 20.79], [0.0, 3.85, 20.87], [-0.06, 3.85, 23.89], [-1.82, 1.94, 23.55], [-1.04, 3.9, 46.31], [-0.08, 1.02, 46.31], [-2.14, 5.37, 46.55], [-1.55, 2.11, 46.54], [1.12, 5.84, 45.0], [1.83, 2.7, 45.0], [-0.22, 7.31, 44.96], [0.36, 4.04, 44.96], [-0.78, 3.95, 43.33], [-0.13, 0.75, 43.33], [-2.16, 5.38, 43.37], [-1.56, 2.13, 43.36], [1.16, 5.87, 41.76], [1.79, 2.66, 41.76], [-0.24, 7.28, 41.75], [0.38, 4.06, 41.76], [-0.76, 3.95, 40.15], [-0.13, 0.73, 40.15], [-2.16, 5.36, 40.15], [-1.54, 2.14, 40.15], [1.16, 5.87, 38.55], [1.79, 2.66, 38.55], [-0.24, 7.28, 38.54], [0.38, 4.06, 38.55], [-0.76, 3.95, 36.94], [-0.13, 0.73, 36.94], [-2.16, 5.36, 36.94], [-1.54, 2.14, 36.94], [1.16, 5.87, 35.34], [1.79, 2.66, 35.34], [-0.24, 7.28, 35.33], [0.38, 4.06, 35.34], [-0.76, 3.95, 33.73], [-0.13, 0.73, 33.73], [-2.16, 5.36, 33.73], [-1.54, 2.14, 33.73], [1.16, 5.87, 32.13], [1.79, 2.66, 32.12], [-0.24, 7.28, 32.12], [0.38, 4.06, 32.13], [-0.76, 3.95, 30.52], [-0.13, 0.74, 30.52], [-2.16, 5.36, 30.53], [-1.54, 2.13, 30.53], [1.15, 5.86, 28.95], [1.8, 2.67, 28.95], [-0.23, 7.29, 28.92], [0.38, 4.05, 28.92], [-0.78, 3.92, 27.3], [-0.1, 0.76, 27.3], [-2.13, 5.37, 27.34], [-1.54, 2.11, 27.34], [1.03, 5.82, 25.88], [1.85, 2.79, 25.88], [-0.18, 7.3, 25.74], [0.37, 4.01, 25.74]], "largest_force_eV_per_A": 0.026}, "run_times": ["structure search with the learned potential PET-MAD and D3 (84 atoms): 145 s on 16 vCPUs (AMD EPYC).", "r²SCAN+rVV10 potentials and edges of a bulk crystal in our DFT code, 2 runs (2 to 4 atoms): 4 to 5 s each on 16 vCPUs (AMD EPYC).", "HSE06 band edges of a bulk crystal in our DFT code, 2 runs (2 to 4 atoms): 5 to 13 s each on 16 vCPUs (AMD EPYC, Intel Xeon).", "r²SCAN+rVV10 relaxation of a slab in our DFT code, 3 runs (28 to 84 atoms): 22 to 91 s each on 16 vCPUs (AMD EPYC).", "r²SCAN+rVV10 single point of a slab in our DFT code, 3 runs (28 to 84 atoms): 9 to 74 s each on 16 vCPUs (AMD EPYC, Intel Xeon)."]}